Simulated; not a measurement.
{"formula": "Pb4Y3BiO14", "space_group": "R-3m", "property": "band gap", "method": {"name": "HSE06, without phonons or spin–orbit coupling, but for the values that name the coupling", "program": "dft", "known_error": "In our tests on 150 semiconductors to which it gave 1 to 4 eV, HSE06 missed the measured gap by 0.3 eV on average, and was up to about 1 eV too narrow in ionic ones."}, "notes": ["The change that spin–orbit coupling makes to the gap is from HSE06 made self-consistent with it.", "Coordinates of k are in the reciprocal axes of the conventional cell."], "values": {"band_gap_eV": 2.47, "gap_type": "indirect", "valence_top_at": "zone-boundary point k = (0, 0, 1.5)", "conduction_bottom_at": "Γ", "least_direct_gap_eV": 2.61, "least_direct_gap_at": "Γ", "band_gap_with_spin_orbit_eV": 2.46, "least_direct_gap_with_spin_orbit_eV": 2.58}, "structure": {"cell": {"a": 7.592, "c": 18.523}, "sites": [["Pb", "3a", 0, 0, 0], ["Pb", "9d", 0.5, 0, 0.5], ["Y", "9e", 0.5, 0, 0], ["Bi", "3b", 0, 0, 0.5], ["O", "6c", 0, 0, 0.3708], ["O", "18h", 0.1454, 0.8546, 0.2004], ["O", "18h", 0.1474, 0.8526, 0.9488]], "relaxed_in": "r²SCAN", "starting_structure": "a guess, made by putting other elements into another crystal's structure, and relaxing or resizing it with learned potentials"}, "ground_state": {"method": "r²SCAN", "program": "dft", "energy_above_hull_meV_per_atom": 4, "band_gap_eV": 1.79, "band_gap_with_spin_orbit_eV": 1.78, "magnetic_order": "none"}, "run_times": {"this_property": ["HSE06 single point with band energies, 2 runs (22 atoms): 23 s (3×3×3 k-mesh, bands at 3 k-points) and 29 s (16 k-points, bands at 1 k-point) on 16 vCPUs (Intel Xeon).", "HSE06+SOC single point with band energies (22 atoms, 16 k-points, bands at 1 k-point): 3.5 min on 32 vCPUs (Intel Xeon).", "Together these used 2.1 vCPU-hours."]}}